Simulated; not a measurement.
{"material": "P-4m2 InGaP₂(112) [zincblende (110)] on P6₃/mmc WS₂(0001)", "family": "junctions of semiconductors and insulators", "design": {"substrate": "WS2", "film": "InGaP2", "fit": 1}, "method": "One abrupt interface between two stoichiometric slabs in vacuum, at 0 K, with the film strained to the substrate. Indices are on the axes of each space group's standard setting. Each crystal was relaxed beforehand in r²SCAN+rVV10 in VASP. The learned potential PET-MAD ranked its faces and endings, and with D3 chose the arrangement, and but for magnetic metals and some other magnets set the film's thinning and inner displacements and each slab's far face, which DFT holds as they are. r²SCAN+rVV10 in our DFT code (PAW, 480 eV, dipole correction) relaxed up to 6 Å on each side of the interface, and the same atoms of each slab alone, for up to three pairs of endings. The values are those of the pair with the highest work of separation less the cost of its two cuts, which is the potential's less what the bare slabs gain in DFT. Band edges are those of the unstrained bulk crystals in HSE06, plus any spin–orbit shift from r²SCAN in VASP, lined up by the atoms' potentials in each slab's middle, and followed to the interface along any field there.", "check_against_measurements": {"summary": "The valence offsets were compared with published measurements on 103 pairs, whatever face was measured, and the conduction offsets on 40, many of them derived from measured gaps. They were 0.91 and 0.93 eV off (root mean square). Half of the valence offsets were within 0.38 eV, but 19 missed by over 1 eV, and the worst by 3.9 eV. Sorted afterwards, those with a face that is said to be made neutral by a partly filled plane, or with a warning of a field, did no better than predicting no change, and those with a gap of over 6 eV were about 1.2 eV off. The work and the dipole are unchecked. About a fifth of the library was added after this comparison: most of its magnets, ordered alloys and semimetals, every crystal of over 24 atoms, and those with Pr, Nd or a noble gas.", "properties": {"valence offset": {"bar": "missed, with a mean error in a change of 0.92 eV, against a bar of 0.35 and 1.76 for predicting no change", "least_change_taken_as_resolved": "0.95 eV"}, "conduction offset": {"bar": "missed, with a mean error in a change of 0.70 eV, against a bar of 0.35 and 1.42 for predicting no change", "least_change_taken_as_resolved": "0.95 eV"}}}, "warnings": ["InGaP₂ is a small ordered cell, which stands for a crystal whose mixed atoms are usually disordered. Its gap and band edges may differ from a random one's by a few tenths of an eV.", "Nothing tests how far the two crystals would react in time, or whether this interface could be grown. Other faces, endings or oxygen contents can give very different values."], "substrate": {"formula": "WS2", "space_group": "P6_3/mmc", "lattice_lengths_A": [3.167, 3.167, 12.419], "face": "(0001)", "cells_in_the_ending": 1, "outer_planes_before_relaxing": "S, W at 1.6 Å", "on_the_relaxed_bare_face": "each element's outermost atom lies at a depth of 0.0 Å for S and 1.6 Å for W", "hse06_gap_eV": 1.5, "r2scan_rvv10_gap_without_spin_orbit_coupling_eV": 1.11, "spin_orbit_coupling_included": true, "bare_ionisation_energy_eV": 5.46, "bare_electron_affinity_eV": 3.95}, "film": {"formula": "InGaP2", "space_group": "P-4m2", "lattice_lengths_A": [3.985, 3.985, 5.709], "face": "(112)", "cells_in_the_ending": 1, "outer_planes_before_relaxing": "InGaP₂, InGaP₂ at 2.1 Å", "on_the_relaxed_bare_face": "each element's outermost atom lies at a depth of 0.0 Å for P, 0.7 Å for In and 0.8 Å for Ga", "note": "The lattice lengths are the unstrained crystal's, and the bare levels the strained film's.", "hse06_gap_eV": 1.78, "r2scan_rvv10_gap_without_spin_orbit_coupling_eV": 1.39, "spin_orbit_coupling_included": true, "bare_ionisation_energy_eV": 5.5, "bare_electron_affinity_eV": 3.72}, "fit": "2 cells of InGaP₂(112) on 10 of WS₂(0001), with [1-10] along [1-100], in 86.9 Å² and 208 atoms; the film is strained by −1.3% and −2.6% in the plane and +1.6% along its normal", "values": {"valence_offset_eV": -0.02, "conduction_offset_eV": 0.26, "work_of_separation_J_per_m2": 0.26, "shortest_distance_across_A": 3.3, "interface_dipole_eV": 0.03, "alignment": "between types I and II, as the two valence edges are nearly level"}, "standard_errors": {}, "definitions": {"valence_offset_eV": "The film's valence edge less the substrate's.", "conduction_offset_eV": "The film's conduction edge less the substrate's.", "work_of_separation_J_per_m2": "The energy to part the interface into two relaxed slabs, with the film still strained.", "shortest_distance_across_A": "The shortest distance between an atom of the substrate and one of the film.", "interface_dipole_eV": "How far joining raises the film's levels against the substrate's, from where a common vacuum level puts them."}, "search": ["the learned potential PET-MAD, with D3's dispersion, relaxed 32 placings, and has a work of separation of 0.31 J/m² for this one", "WS₂ ends, before relaxing and in one cell of its face, in S, W at 1.6 Å", "InGaP₂ ends, before relaxing and in one cell of its face, in InGaP₂, InGaP₂ at 2.1 Å", "InGaP₂'s indices are on its ordered cell's axes, and its (112) is the (110) face of its parent zincblende"], "other_endings": [], "bonding": "shortest distance across 3.30 Å (P–S, the film's atom first); contacts within 1.17 times their covalent radii and 0.7 Å of both atoms' shortest: none", "structure": {"cell_A": [[0.0, 5.486, 0.0], [-15.837, 0.0, 0.0], [0.0, 0.0, 60.48]], "symbols": "S W S S W S S W S S W S S W S S W S S W S S W S S W S S W S S W S S W S S W S S W S S W S S W S S W S S W S S W S S W S S W S S W S S W S S W S S W S S W S S W S S W S S W S S W S S W S S W S S W S S W S S W S S W S S W S S W S S W S S W S P In Ga P P In Ga P P In Ga P P In Ga P P In Ga P P In Ga P P In Ga P P In Ga P P In Ga P P In Ga P P In Ga P P In Ga P P In Ga P P In Ga P P In Ga P P In Ga P P In Ga P P In Ga P P In Ga P P In Ga P P In Ga P P In Ga P", "substrate_atoms": 120, "positions_from_the_learned_potential_A": [[-11.08, 0.91, 7.47], [-12.67, 1.83, 9.03], [-11.09, 0.91, 10.59], [-12.67, 1.83, 13.65], [-11.09, 0.91, 15.21], [-12.67, 1.83, 16.77], [-11.09, 0.91, 19.86], [-12.67, 1.83, 21.42], [-11.09, 0.91, 22.98], [-12.67, 1.82, 26.03], [-11.09, 0.9, 27.59], [-12.66, 1.81, 29.16], [-12.67, 3.66, 7.47], [-14.25, 4.57, 9.03], [-12.67, 3.66, 10.59], [-14.25, 4.57, 13.65], [-12.67, 3.66, 15.21], [-14.25, 4.57, 16.77], [-12.67, 3.66, 19.86], [-14.25, 4.57, 21.42], [-12.67, 3.66, 22.98], [-14.26, 4.56, 26.04], [-12.67, 3.64, 27.6], [-14.26, 4.57, 29.15], [-7.92, 0.91, 7.47], [-9.5, 1.83, 9.03], [-7.92, 0.91, 10.59], [-9.5, 1.83, 13.65], [-7.92, 0.91, 15.21], [-9.5, 1.83, 16.77], [-7.92, 0.91, 19.86], [-9.5, 1.83, 21.42], [-7.92, 0.91, 22.98], [-9.51, 1.81, 26.02], [-7.92, 0.89, 27.58], [-9.5, 1.8, 29.14], [-9.5, 3.66, 7.47], [-11.09, 4.57, 9.03], [-9.5, 3.66, 10.59], [-11.09, 4.57, 13.65], [-9.5, 3.66, 15.21], [-11.09, 4.57, 16.77], [-9.5, 3.66, 19.86], [-11.09, 4.57, 21.42], [-9.5, 3.66, 22.98], [-11.09, 4.55, 26.03], [-9.51, 3.64, 27.6], [-11.09, 4.56, 29.16], [-4.75, 0.91, 7.47], [-6.34, 1.83, 9.03], [-4.75, 0.91, 10.59], [-6.33, 1.83, 13.65], [-4.75, 0.91, 15.21], [-6.33, 1.83, 16.77], [-4.75, 0.91, 19.86], [-6.33, 1.83, 21.42], [-4.75, 0.91, 22.98], [-6.34, 1.81, 26.02], [-4.76, 0.9, 27.58], [-6.35, 1.8, 29.14], [-6.33, 3.66, 7.47], [-7.92, 4.57, 9.03], [-6.33, 3.66, 10.59], [-7.92, 4.57, 13.65], [-6.33, 3.66, 15.21], [-7.92, 4.57, 16.77], [-6.33, 3.66, 19.86], [-7.92, 4.57, 21.42], [-6.33, 3.66, 22.98], [-7.92, 4.54, 26.03], [-6.34, 3.64, 27.6], [-7.93, 4.56, 29.16], [-1.58, 0.91, 7.47], [-3.17, 1.83, 9.03], [-1.58, 0.91, 10.59], [-3.17, 1.83, 13.65], [-1.58, 0.91, 15.21], [-3.17, 1.83, 16.77], [-1.58, 0.91, 19.86], [-3.17, 1.83, 21.42], [-1.58, 0.91, 22.98], [-3.17, 1.82, 26.03], [-1.59, 0.91, 27.6], [-3.19, 1.81, 29.16], [-3.17, 3.66, 7.47], [-4.75, 4.57, 9.03], [-3.17, 3.66, 10.59], [-4.75, 4.57, 13.65], [-3.17, 3.66, 15.21], [-4.75, 4.57, 16.77], [-3.17, 3.66, 19.86], [-4.75, 4.57, 21.42], [-3.17, 3.66, 22.98], [-4.75, 4.55, 26.03], [-3.17, 3.64, 27.6], [-4.75, 4.56, 29.16], [-14.25, 0.91, 7.47], [-0.0, 1.83, 9.03], [-14.25, 0.91, 10.59], [-0.0, 1.83, 13.65], [-14.25, 0.91, 15.21], [-0.0, 1.83, 16.77], [-14.25, 0.91, 19.86], [-0.0, 1.83, 21.42], [-14.25, 0.91, 22.98], [-0.01, 1.82, 26.04], [-14.26, 0.91, 27.6], [-0.0, 1.82, 29.17], [-15.84, 3.66, 7.47], [-1.58, 4.57, 9.03], [-15.84, 3.66, 10.59], [-1.58, 4.57, 13.65], [-0.0, 3.66, 15.21], [-1.58, 4.57, 16.77], [-0.0, 3.66, 19.86], [-1.58, 4.57, 21.42], [-0.0, 3.66, 22.98], [-1.59, 4.56, 26.04], [-0.0, 3.65, 27.61], [-1.59, 4.57, 29.17], [-6.36, 3.12, 53.01], [-4.24, 4.22, 52.33], [-0.36, 4.18, 52.26], [-2.2, 2.9, 52.84], [-0.39, 0.44, 50.73], [-6.25, 1.86, 50.78], [-2.28, 1.83, 50.7], [-4.18, 0.46, 50.53], [-2.34, 3.18, 48.73], [-0.27, 4.58, 48.6], [-4.25, 4.56, 48.6], [-6.14, 3.15, 48.57], [-4.31, 0.45, 46.68], [-2.24, 1.85, 46.59], [-6.2, 1.84, 46.59], [-0.18, 0.44, 46.5], [-6.26, 3.2, 44.64], [-4.19, 4.6, 44.56], [-0.24, 4.58, 44.55], [-2.13, 3.19, 44.46], [-0.3, 0.45, 42.61], [-6.15, 1.85, 42.52], [-2.19, 1.84, 42.51], [-4.09, 0.44, 42.43], [-2.25, 3.2, 40.57], [-0.18, 4.6, 40.48], [-4.15, 4.58, 40.48], [-6.04, 3.19, 40.39], [-4.2, 0.45, 38.53], [-2.14, 1.85, 38.45], [-6.1, 1.84, 38.44], [-7.99, 0.44, 38.35], [-6.17, 3.16, 36.48], [-4.11, 4.58, 36.44], [-0.12, 4.57, 36.42], [-2.04, 3.19, 36.32], [-0.2, 0.46, 34.48], [-6.07, 1.87, 34.29], [-2.08, 1.86, 34.35], [-3.98, 0.48, 34.33], [-2.19, 2.93, 32.23], [-8.07, 4.25, 32.54], [-4.01, 4.23, 32.8], [-5.9, 3.14, 32.09], [-14.28, 3.12, 53.01], [-12.16, 4.22, 52.33], [-8.28, 4.18, 52.26], [-10.11, 2.9, 52.84], [-8.31, 0.44, 50.73], [-14.17, 1.86, 50.78], [-10.2, 1.83, 50.7], [-12.1, 0.46, 50.53], [-10.26, 3.18, 48.73], [-8.19, 4.58, 48.6], [-12.17, 4.56, 48.6], [-14.06, 3.15, 48.57], [-12.23, 0.45, 46.68], [-10.16, 1.85, 46.59], [-14.12, 1.84, 46.59], [-8.1, 0.44, 46.5], [-14.18, 3.2, 44.64], [-12.11, 4.6, 44.56], [-8.16, 4.58, 44.55], [-10.05, 3.19, 44.46], [-8.21, 0.45, 42.61], [-14.06, 1.85, 42.52], [-10.11, 1.84, 42.51], [-12.0, 0.44, 42.43], [-10.17, 3.2, 40.57], [-8.1, 4.6, 40.48], [-12.07, 4.58, 40.48], [-13.96, 3.19, 40.39], [-12.12, 0.45, 38.53], [-10.05, 1.85, 38.45], [-14.02, 1.84, 38.44], [-0.08, 0.44, 38.35], [-14.08, 3.16, 36.48], [-12.03, 4.59, 36.43], [-8.05, 4.57, 36.4], [-9.95, 3.18, 36.31], [-8.12, 0.43, 34.43], [-13.98, 1.88, 34.28], [-10.0, 1.85, 34.34], [-11.91, 0.47, 34.32], [-10.15, 2.92, 32.22], [-0.15, 4.27, 32.64], [-11.95, 4.23, 32.77], [-13.86, 3.14, 32.06]], "relaxed_positions_A": [[-11.08, 0.91, 7.47], [-12.67, 1.83, 9.03], [-11.09, 0.91, 10.59], [-12.67, 1.83, 13.65], [-11.09, 0.91, 15.21], [-12.67, 1.83, 16.77], [-11.09, 0.91, 19.86], [-12.67, 1.83, 21.42], [-11.09, 0.91, 22.98], [-12.68, 1.82, 26.03], [-11.09, 0.9, 27.58], [-12.66, 1.81, 29.16], [-12.67, 3.66, 7.47], [-14.25, 4.57, 9.03], [-12.67, 3.66, 10.59], [-14.25, 4.57, 13.65], [-12.67, 3.66, 15.21], [-14.25, 4.57, 16.77], [-12.67, 3.66, 19.86], [-14.25, 4.57, 21.42], [-12.67, 3.66, 22.98], [-14.26, 4.56, 26.04], [-12.67, 3.64, 27.6], [-14.26, 4.58, 29.15], [-7.92, 0.91, 7.47], [-9.5, 1.83, 9.03], [-7.92, 0.91, 10.59], [-9.5, 1.83, 13.65], [-7.92, 0.91, 15.21], [-9.5, 1.83, 16.77], [-7.92, 0.91, 19.86], [-9.5, 1.83, 21.42], [-7.92, 0.91, 22.98], [-9.51, 1.82, 26.02], [-7.92, 0.9, 27.57], [-9.5, 1.8, 29.14], [-9.5, 3.66, 7.47], [-11.09, 4.57, 9.03], [-9.5, 3.66, 10.59], [-11.09, 4.57, 13.65], [-9.5, 3.66, 15.21], [-11.09, 4.57, 16.77], [-9.5, 3.66, 19.86], [-11.09, 4.57, 21.42], [-9.5, 3.66, 22.98], [-11.09, 4.55, 26.03], [-9.51, 3.63, 27.59], [-11.09, 4.56, 29.16], [-4.75, 0.91, 7.47], [-6.34, 1.83, 9.03], [-4.75, 0.91, 10.59], [-6.33, 1.83, 13.65], [-4.75, 0.91, 15.21], [-6.33, 1.83, 16.77], [-4.75, 0.91, 19.86], [-6.33, 1.83, 21.42], [-4.75, 0.91, 22.98], [-6.34, 1.82, 26.01], [-4.76, 0.9, 27.58], [-6.35, 1.79, 29.14], [-6.33, 3.66, 7.47], [-7.92, 4.57, 9.03], [-6.33, 3.66, 10.59], [-7.92, 4.57, 13.65], [-6.33, 3.66, 15.21], [-7.92, 4.57, 16.77], [-6.33, 3.66, 19.86], [-7.92, 4.57, 21.42], [-6.33, 3.66, 22.98], [-7.92, 4.54, 26.03], [-6.34, 3.63, 27.59], [-7.92, 4.56, 29.15], [-1.58, 0.91, 7.47], [-3.17, 1.83, 9.03], [-1.58, 0.91, 10.59], [-3.17, 1.83, 13.65], [-1.58, 0.91, 15.21], [-3.17, 1.83, 16.77], [-1.58, 0.91, 19.86], [-3.17, 1.83, 21.42], [-1.58, 0.91, 22.98], [-3.17, 1.82, 26.03], [-1.59, 0.91, 27.6], [-3.19, 1.81, 29.16], [-3.17, 3.66, 7.47], [-4.75, 4.57, 9.03], [-3.17, 3.66, 10.59], [-4.75, 4.57, 13.65], [-3.17, 3.66, 15.21], [-4.75, 4.57, 16.77], [-3.17, 3.66, 19.86], [-4.75, 4.57, 21.42], [-3.17, 3.66, 22.98], [-4.75, 4.55, 26.03], [-3.17, 3.64, 27.6], [-4.76, 4.56, 29.15], [-14.25, 0.91, 7.47], [-0.0, 1.83, 9.03], [-14.25, 0.91, 10.59], [0.0, 1.83, 13.65], [-14.25, 0.91, 15.21], [0.0, 1.83, 16.77], [-14.25, 0.91, 19.86], [0.0, 1.83, 21.42], [-14.25, 0.91, 22.98], [-0.01, 1.83, 26.04], [-14.26, 0.91, 27.59], [-0.0, 1.82, 29.17], [-15.84, 3.66, 7.47], [-1.58, 4.57, 9.03], [-15.84, 3.66, 10.59], [-1.58, 4.57, 13.65], [0.0, 3.66, 15.21], [-1.58, 4.57, 16.77], [0.0, 3.66, 19.86], [-1.58, 4.57, 21.42], [0.0, 3.66, 22.98], [-1.59, 4.56, 26.04], [-0.0, 3.65, 27.61], [-1.59, 4.57, 29.17], [-6.36, 3.13, 53.06], [-4.23, 4.23, 52.38], [-0.35, 4.18, 52.32], [-2.19, 2.91, 52.89], [-0.39, 0.45, 50.79], [-6.24, 1.87, 50.83], [-2.28, 1.84, 50.76], [-4.18, 0.47, 50.59], [-2.34, 3.19, 48.78], [-0.26, 4.59, 48.65], [-4.25, 4.57, 48.65], [-6.13, 3.15, 48.62], [-4.3, 0.46, 46.73], [-2.23, 1.86, 46.65], [-6.2, 1.85, 46.64], [-0.17, 0.45, 46.56], [-6.26, 3.21, 44.7], [-4.19, 4.61, 44.61], [-0.23, 4.59, 44.6], [-2.13, 3.2, 44.52], [-0.29, 0.46, 42.66], [-6.14, 1.86, 42.58], [-2.19, 1.85, 42.57], [-4.08, 0.45, 42.48], [-2.24, 3.21, 40.62], [-0.18, 4.61, 40.54], [-4.14, 4.59, 40.53], [-6.03, 3.2, 40.45], [-4.2, 0.46, 38.59], [-2.13, 1.86, 38.5], [-6.1, 1.85, 38.5], [-7.99, 0.45, 38.41], [-6.16, 3.16, 36.52], [-4.11, 4.59, 36.49], [-0.12, 4.58, 36.48], [-2.03, 3.2, 36.37], [-0.2, 0.47, 34.54], [-6.07, 1.87, 34.31], [-2.08, 1.86, 34.41], [-3.98, 0.48, 34.37], [-2.19, 2.91, 32.28], [-8.08, 4.24, 32.66], [-4.01, 4.21, 32.86], [-5.91, 3.15, 32.12], [-14.28, 3.13, 53.06], [-12.15, 4.23, 52.38], [-8.27, 4.18, 52.32], [-10.11, 2.91, 52.89], [-8.31, 0.45, 50.79], [-14.16, 1.87, 50.83], [-10.2, 1.84, 50.76], [-12.09, 0.47, 50.59], [-10.25, 3.19, 48.78], [-8.18, 4.59, 48.65], [-12.17, 4.57, 48.65], [-14.05, 3.15, 48.62], [-12.22, 0.46, 46.73], [-10.15, 1.86, 46.65], [-14.12, 1.85, 46.64], [-8.09, 0.45, 46.56], [-14.17, 3.21, 44.7], [-12.11, 4.61, 44.61], [-8.15, 4.59, 44.6], [-10.04, 3.2, 44.52], [-8.21, 0.46, 42.66], [-14.06, 1.86, 42.58], [-10.11, 1.85, 42.57], [-12.0, 0.45, 42.48], [-10.16, 3.21, 40.62], [-8.09, 4.61, 40.54], [-12.06, 4.59, 40.53], [-13.95, 3.2, 40.45], [-12.12, 0.46, 38.59], [-10.05, 1.86, 38.5], [-14.01, 1.85, 38.5], [-0.07, 0.45, 38.41], [-14.08, 3.16, 36.52], [-12.03, 4.59, 36.49], [-8.04, 4.58, 36.47], [-9.95, 3.19, 36.36], [-8.12, 0.44, 34.51], [-13.97, 1.89, 34.31], [-10.0, 1.85, 34.39], [-11.9, 0.47, 34.36], [-10.14, 2.9, 32.27], [-0.16, 4.26, 32.71], [-11.95, 4.21, 32.84], [-13.86, 3.15, 32.1]], "largest_force_eV_per_A": 0.039}, "run_times": ["structure search with the learned potential PET-MAD and D3 (208 atoms): 292 s on 16 vCPUs (AMD EPYC).", "r²SCAN+rVV10 potentials and edges of a bulk crystal in our DFT code, 2 runs (4 to 6 atoms): 5 to 7 s each on 16 vCPUs (AMD EPYC).", "HSE06 band edges of a bulk crystal in our DFT code, 2 runs (4 to 6 atoms): 8 to 10 s each on 16 vCPUs (AMD EPYC).", "r²SCAN+rVV10 relaxation of a slab in our DFT code, 3 runs (88 to 208 atoms): 63 to 699 s each on 16 vCPUs (AMD EPYC, Intel Xeon).", "r²SCAN+rVV10 single point of a slab in our DFT code, 3 runs (88 to 208 atoms): 106 to 488 s each on 16 vCPUs (AMD EPYC, Intel Xeon)."]}